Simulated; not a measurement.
{"property": "local vibrational modes of a defect", "host": "α-quartz SiO₂", "formula": "SiO2", "defect": "C on a site of Si paired with Mg on a site of Si", "symbol": "C_Si–Mg_Si", "charge": "-2", "space_group_of_the_host": "P3_221", "series": ["Local modes of C on a site of Si paired with another defect, in α-quartz SiO₂", "Local modes of C_Si–Mg_Si in α-quartz SiO₂, by charge", "Local modes of C_Si–Mg_Si(-2) across hosts"], "method": "Every value is calculated by DFT, and not measured, in the plane-wave PAW program VASP 6.6.1, and is in the meta-GGA r²SCAN unless it's under another method's name. The cell has 72 sites, on the lattice of r²SCAN in our DFT code, with one mean-value k-point, a cutoff of 500 eV and the PAW files C_GW_new, Mg, O_GW_new and Si. Its charge has a uniform background, and its forces no correction for that. Each run began with a rough one in PBEsol, from neutral atoms, whose mismatch in charge can set off a BRMIX warning there. The form and spin that it starts from were the lowest at this charge in HSE06, in a search of many sites, shapes and spins in our DFT code, on an earlier build, in which this charge is stable for some Fermi levels. That leaves out states whose carrier spreads into the host's bands. Such a search misses a lower form in about 4% of cases. r²SCAN relaxed that start, and moved the light atom (C#1) by ±0.02 Å along three axes. The other force constants began as the perfect supercell's in r²SCAN, with guessed springs for new bonds. Those that a local mode needs were then calculated, by further moves along it, until at least 95% of it lay along calculated moves. That analysis is by our own code. To compare methods, the screened hybrid HSE06 and the GGAs PBEsol and RPBE were each set to relax the defect in that cell, and to move it there along the highest of those modes, up to three (only the highest of a degenerate set), allowing for a small change in their shape. All keep that one lattice. Each method's own would change its values. There is no dispersion term, spin–orbit coupling, temperature or zero-point expansion of the lattice.", "lab_check": "For modes of heavier atoms, r²SCAN passed a check against 45 measured lines in semiconductors, with none in an oxide. It found no mode for one. Its harmonic values of the rest were 2.0% off on average and 9% at worst, and its changes between defects in one host were 8% off, with the right sign in 269 of the 270 that were over 3%. HSE06 was about 2% off, and PBEsol and RPBE 3 to 4% too low. Over both H and heavier atoms, 45 isotope shifts were 4.6% off. Most of the measured lines were read in abstracts, reviews and tables, and no mode in a gap of the host's bands was among them.", "known_error": "In 95 defects in oxides, nitrides and other crystals with wide gaps, a cell of about twice this size changed local modes by 0.5% on average and 2.6% at most, but for one that relaxed otherwise. A 2×2×2 k-mesh changed those of about 120 defects by 0.2% on average and 3% at most. Harder PAW files at 950 eV changed 115 defects' modes by 0.5% on average and 7% at most. Moving every atom changed three defects' by at most 0.2%. A mode near a band's edge can count as local in one cell and not in another, and one can be missed if it's weakly localised, above all in a gap, or if it lies mostly on a displaced neighbour. Under 1,000 cm⁻¹ HSE06's values, which come from its forces, are now and then rough. ", "definitions": "A local mode here lies outside the perfect crystal's phonon bands (over 1% above their top, or in a gap and 2.5% clear of them), and has at least 30% of its kinetic energy on the light atoms and their neighbours. The defect's other atoms may have modes of their own, which are given apart, and only where they were calculated and lie over 2% above the bands. The point group is that of the atoms within about 3 Å of the defect, to 0.05 Å. Modes that it makes degenerate are given as one, at their mean, since the cell's shape and its k-points can split them, and can lower the point group too. Wavenumbers are harmonic unless they're called anharmonic, and are for each element's commonest isotope. Whether a mode shows in infrared absorption or Raman scattering isn't calculated. A light atom's force constants and own wavenumbers are with every other atom held, along its three principal axes, and aren't lines of a spectrum. Its quartiles are those of the wavenumbers among which its kinetic energy along that axis is shared once all atoms move. Inside the host's bands these are rough, since they rest mostly on the perfect crystal's force constants, and are no sharp lines. A small v is a vacancy.", "structure_in_r²SCAN": {"shape": "One C lies on a 4-fold site of Si, with 4 O at 1.27 to 1.46 Å. One Mg lies on a 4-fold site of Si, with 4 O at 1.88 to 1.93 Å. Those two atoms are 2.99 Å apart.", "point_group": "C1", "atoms_Å": {"C#1": "0.000 0.000 0.000", "O#2": "-0.034 -0.787 -1.002", "O#3": "-0.536 1.294 -0.310", "O#4": "1.328 0.259 0.518", "O#5": "-0.739 -0.503 1.151", "Mg#6": "1.009 -2.245 -1.706", "Si#7": "-1.277 1.805 -1.666", "Si#8": "2.359 -0.275 1.644", "Si#9": "-2.244 -0.304 1.695"}, "largest_force_left_eV/Å": 0.008}, "electrons_in_r²SCAN": {"net_spin_μB": 0, "least_gap_within_one_spin_at_the_k_point_eV": 5.7, "energies_of_other_net_spins_above_it_unrelaxed_eV": {"2 μB": 6.1}}, "top_of_the_host's_phonon_bands_in_r²SCAN": "1226 cm⁻¹, from the force constants of a perfect cell of 144 sites. Those lack the long-range field of the longest longitudinal optical waves, which may lie higher, or in a gap. Without that field a gap among the optical bands can also close, and a mode in it then isn't listed.", "local_modes": [{"r²SCAN_wavenumber_cm⁻¹": 1393, "degeneracy": 1, "lies": "14% above the host's phonon bands", "motion": "It mainly stretches O#2–C#1.", "shares_of_its_kinetic_energy": {"C#1": 0.55, "O#2": 0.38}, "moves_for_a_longest_of_1": {"C#1": "-0.01 0.64 0.77", "O#2": "0.02 -0.47 -0.54", "O#3": "-0.05 0.03 -0.10", "O#4": "0.09 -0.04 0.02", "O#5": "-0.08 -0.04 0.04", "Si#7": "0.02 0.01 0.06", "Si#8": "-0.04 0.02 -0.04", "Si#9": "0.06 0.00 -0.02"}, "changes_of_bonds_with_those_moves": {"C#1–O#2": 1.71, "C#1–O#3": -0.35, "C#1–O#4": -0.3, "C#1–O#5": -0.3}, "direction_of_C#1's_move": "40° from the c axis", "isotopes_in_r²SCAN": [{"change": "¹³C in place of ¹²C at C#1", "wavenumber_cm⁻¹": 1364, "shift_cm⁻¹": -29.3}, {"change": "¹⁸O in place of ¹⁶O at O#2", "wavenumber_cm⁻¹": 1365, "shift_cm⁻¹": -28.7}], "by_method_cm⁻¹": {"r²SCAN": 1393, "HSE06": 1417, "PBEsol": 1381, "RPBE": 1375}, "methods'_range_as_%_of_their_mean": 3.0}, {"r²SCAN_wavenumber_cm⁻¹": 979, "degeneracy": 1, "lies": "in the gap between the host's phonon bands, from 861 to 1062 cm⁻¹", "motion": "It's mostly a motion of other atoms, with under a tenth of its kinetic energy on C#1.", "shares_of_its_kinetic_energy": {"O#5": 0.33, "Si#9": 0.18, "O#4": 0.15, "C#1": 0.09, "O#3": 0.08, "Si#8": 0.05, "Si#7": 0.04, "O#2": 0.02}, "moves_for_a_longest_of_1": {"C#1": "0.21 0.45 -0.36", "O#2": "-0.14 -0.14 0.15", "O#3": "-0.33 0.16 -0.32", "O#4": "0.32 -0.29 0.51", "O#5": "0.89 -0.15 -0.43", "Si#7": "0.14 -0.11 0.21", "Si#8": "-0.18 0.10 -0.20", "Si#9": "-0.51 0.05 0.21"}, "changes_of_bonds_with_those_moves": {"C#1–O#4": 0.28, "C#1–O#5": -0.19}, "isotopes_in_r²SCAN": [{"change": "¹³C in place of ¹²C at C#1", "wavenumber_cm⁻¹": 976, "shift_cm⁻¹": -3.1}], "by_method_cm⁻¹": {"r²SCAN": 979, "HSE06": 994, "PBEsol": 956, "RPBE": 942}, "methods'_range_as_%_of_their_mean": 5.4}, {"r²SCAN_wavenumber_cm⁻¹": 941, "degeneracy": 1, "lies": "in the gap between the host's phonon bands, from 861 to 1062 cm⁻¹", "shares_of_its_kinetic_energy": {"O#3": 0.23, "C#1": 0.2, "Si#7": 0.17, "O#4": 0.14, "Si#8": 0.13, "O#2": 0.04, "O#5": 0.03}, "moves_for_a_longest_of_1": {"C#1": "-0.84 0.36 -0.40", "O#2": "0.33 -0.13 0.11", "O#3": "-0.31 0.51 -0.71", "O#4": "-0.50 0.06 -0.52", "O#5": "0.07 -0.18 0.25", "Si#7": "0.31 -0.26 0.46", "Si#8": "0.37 -0.15 0.35", "Si#9": "0.06 0.03 -0.10"}, "changes_of_bonds_with_those_moves": {"C#1–O#2": -0.13, "C#1–O#4": 0.21, "C#1–O#5": 0.24}, "isotopes_in_r²SCAN": [{"change": "¹³C in place of ¹²C at C#1", "wavenumber_cm⁻¹": 936, "shift_cm⁻¹": -5.6}], "by_method_cm⁻¹": {"r²SCAN": 941, "HSE06": 956, "PBEsol": 920, "RPBE": 907}, "methods'_range_as_%_of_their_mean": 5.3}, {"r²SCAN_wavenumber_cm⁻¹": 890, "degeneracy": 1, "lies": "in the gap between the host's phonon bands, from 861 to 1062 cm⁻¹, but so near them that the longest longitudinal optical waves, which the cell lacks, may reach it", "shares_of_its_kinetic_energy": {"C#1": 0.47, "O#3": 0.2, "O#4": 0.06, "O#2": 0.05, "O#5": 0.04}, "moves_for_a_longest_of_1": {"C#1": "0.53 -0.57 0.63", "O#2": "-0.15 0.24 -0.03", "O#3": "-0.26 0.25 -0.44", "O#4": "-0.22 0.08 -0.21", "O#5": "0.11 0.05 -0.22", "Si#7": "0.01 -0.02 0.13", "Si#8": "0.01 -0.01 0.05", "Si#9": "-0.05 -0.05 0.10"}, "changes_of_bonds_with_those_moves": {"C#1–O#3": 1.26, "C#1–O#4": -0.87, "C#1–O#5": -0.68}, "direction_of_C#1's_move": "51° from the c axis", "isotopes_in_r²SCAN": [{"change": "¹³C in place of ¹²C at C#1", "no_value": "It then mixes with other modes, or no longer counts as local."}, {"change": "¹⁸O in place of ¹⁶O at O#3", "no_value": "It then mixes with other modes, or no longer counts as local."}]}], "light_atoms_in_r²SCAN": [{"atom": "C#1", "neighbours_Å": {"O#2": 1.274, "O#3": 1.435, "O#4": 1.449, "O#5": 1.457}, "principal_axes": [{"axis": "-0.01 0.64 0.77", "force_constant_eV/Å²": 57.4, "own_wavenumber_cm⁻¹": 1141, "quartiles_cm⁻¹": [780, 1390, 1390]}, {"axis": "-0.60 0.61 -0.52", "force_constant_eV/Å²": 31.2, "own_wavenumber_cm⁻¹": 841, "quartiles_cm⁻¹": [810, 890, 940]}, {"axis": "0.80 0.47 -0.38", "force_constant_eV/Å²": 26.7, "own_wavenumber_cm⁻¹": 778, "quartiles_cm⁻¹": [790, 840, 840]}]}], "bonds_by_method_Å": {"C#1–O#2": {"r²SCAN": 1.274, "HSE06": 1.274, "PBEsol": 1.279, "RPBE": 1.28}}, "host_crystal": {"primitive_cell_Å": ["4.9192 0.0000 0.0000", "-2.4596 4.2602 0.0000", "0.0000 0.0000 5.4160"], "supercell_matrices": {"72 sites": [[-1, -2, -1], [1, 2, -1], [2, 0, -1]]}}, "run_times": ["r²SCAN relaxation, force constants and local modes, in VASP, in the small cell (72 atoms): 3,184 s on 16 vCPUs (Intel Xeon).", "HSE06 relaxation and displacements, in VASP, in the small cell (72 atoms): 3,973 s on 16 vCPUs (AMD EPYC).", "PBEsol relaxation and displacements, in VASP, in the small cell (72 atoms): 467 s on 16 vCPUs (AMD EPYC).", "RPBE relaxation and displacements, in VASP, in the small cell (72 atoms): 521 s on 16 vCPUs (Intel Xeon).", "r²SCAN single point at another spin, in VASP, in the small cell (72 atoms): 168 s on 16 vCPUs (Intel Xeon)."]}